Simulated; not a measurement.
{"title": "Ordered monolayers of R–PO(OH)₂ (R = biphenyl-4-yl) on bare monoclinic HfO₂(001)", "method": "Plane-wave PAW DFT in VASP 6.6.1, at 0 K with no vibrations. rev-vdW-DF2 relaxed the structures, and r²SCAN+rVV10, optB88-vdW and BEEF-vdW are single points on those. The three vdW-DFs use VASP's recommended PAW datasets at 500 eV, and r²SCAN+rVV10 harder ones at 600 eV. The single points have real-space projectors, a dipole correction and on a metal a finer mesh of k-points than the relaxations. Smearing is Gaussian, of 0.15 eV on a metal and otherwise 0.03, and energies are extrapolated to none. At each density, rigid molecules with extended chains were packed from random starts, the learned potential PET-MAD-S with D3 relaxed and varied the best of those, and DFT relaxed the lowest few. The free molecule is the lowest of up to four conformers, with its chain extended. A second search on the potential began from the lowest arrangements of the heads and their protons that it had found with ethyl tails.", "known_errors": "This kind of calculation missed our marks against measured monolayers, each of which was compared at its measured density, or else at the one with the lowest energy per molecule. For 33 layers the change of work function was off by 0.5 to 0.6 eV (69 to 87%, by the functional), mostly too negative, which is about as poor as guessing one value. Only 8 of those were measured from a clean face, and there rev-vdW-DF2 was off by 0.4 eV (56%). The tilts of 22 were off by 23° (109%), mostly too large. The thicknesses of 13 were off by 18%, and the densities of 18 by 19%, both mostly too small. The energies are unchecked. A second, harder search of 55 random layers found a packing over 0.1 eV lower for 3 of them, by up to 0.3 eV (16%). It moved their changes of work function, which depend strongly on the packing, by about 0.14 eV (12%) on average, and by up to 1.6 eV. Finer k-points moved 16 layers' energies by at most 0.02 eV (0.3% on average). The layer is a perfect crystal with at most three molecules in its cell, on a flat face. So small a cell can space the heads unevenly, which overstates a layer's crowding. A real layer has disordered chains, domains and pinholes, and may rebuild the face, as thiolates do on Cu, Ag and Au by binding adatoms. The search started from the stated form of the head, with acidic protons free to move, so another form may be lower. No barrier to forming the layer, or to its falling apart, was calculated. The energies leave out the entropy that a gas loses on binding, and any solvent, so they don't by themselves say which density forms. ", "face": {"name": "bare monoclinic HfO₂(001)", "made": "The slab was cut from the bulk crystal, with 4 trilayers, of which the lowest is held. Its back is bare and relaxed. It keeps the lattice constants of r²SCAN+rVV10, and was relaxed again in each layer's own cell.", "reference": "In some cells the clean face takes another form, which in rev-vdW-DF2 lowers its energy by 0.26 eV per nm², and changes its work function by +0.32 eV. The energies and changes of work function all count from that form, whose gain per area and vacuum level are from runs in one such cell."}, "molecule": {"formula": "C₁₂H₁₁O₃P", "smiles": "OP(=O)(O)c1ccc(cc1)c1ccccc1", "R": "biphenyl-4-yl"}, "equation": "R–PO(OH)₂ → RPO₃H* + H*", "notation": "* marks what is on the face, and a negative energy is downhill from the clean face and the gas. The H* is on one of the face's anions. A tilt is from the face's normal, and the thickness runs from the clean face's highest atom to each molecule's highest, both other than H, and is averaged over the cell's molecules. The change of work function is that of the vacuum level over the face, against that under the slab. It leaves out band bending.", "layers": [{"molecules_per_nm²": 3.79, "area_per_molecule_Å²": 26.4, "molecules_in_the_cell": 2, "k_points": "3×3", "energy_of_the_equation_per_molecule_eV": {"rev-vdW-DF2": -3.97, "r²SCAN+rVV10": -4.38, "optB88-vdW": -4.41, "BEEF-vdW": -3.01}, "energy_per_area_in_rev-vdW-DF2_eV_per_nm²": -15.1, "change_of_work_function_eV": {"rev-vdW-DF2": -2.2, "r²SCAN+rVV10": -2.24, "optB88-vdW": -2.21, "BEEF-vdW": -2.16}, "tilt_of_each_tail_degrees": [35, 34], "thickness_Å": 8.9, "each_molecule's_bonds_to_the_face_Å": ["O–Hf 2.16, O–Hf 2.25, O–Hf 2.48", "O–Hf 2.16, O–Hf 2.25, O–Hf 2.47"], "packings_relaxed_with_the_potential": 478, "DFT's_other_packings_above_it_eV_per_molecule": [0.18, 0.22, 0.34], "notes_on_the_results": {"doubts": ["One of the face's O has moved by 0.8 Å under the layer, and the values include that change of the face."]}}, {"molecules_per_nm²": 2.53, "area_per_molecule_Å²": 39.6, "molecules_in_the_cell": 2, "k_points": "2×3", "energy_of_the_equation_per_molecule_eV": {"rev-vdW-DF2": -4.15, "r²SCAN+rVV10": -4.62, "optB88-vdW": -4.56, "BEEF-vdW": -3.26}, "energy_per_area_in_rev-vdW-DF2_eV_per_nm²": -10.5, "change_of_work_function_eV": {"rev-vdW-DF2": -1.28, "r²SCAN+rVV10": -1.27, "optB88-vdW": -1.29, "BEEF-vdW": -1.22}, "tilt_of_each_tail_degrees": [48, 67], "thickness_Å": 6.7, "each_molecule's_bonds_to_the_face_Å": ["O–Hf 2.18, O–Hf 2.26, O–Hf 2.37, O–Hf 2.37, O–Hf 2.39", "O–Hf 2.11, O–Hf 2.17, O–Hf 2.22"], "packings_relaxed_with_the_potential": 445, "DFT's_other_packings_above_it_eV_per_molecule": [0.01, 0.39], "notes_on_the_results": {"doubts": ["Protons moved as it relaxed. In each cell the molecules have given 4 to the face, where by the equation they give 2. The values are of the relaxed structure.", "One of the face's O has moved by 2.9 Å under the layer, and the values include that change of the face."]}}], "between_the_densities": {"molecules_per_nm²_with_the_lowest_energy_per_molecule": {"rev-vdW-DF2": 2.53, "r²SCAN+rVV10": 2.53, "optB88-vdW": 2.53, "BEEF-vdW": 2.53}, "one_density_is_within_0.05_eV_of_the_lowest_in_every_method": true, "energy_of_each_added_molecule_eV": {"from 2.53 to 3.79 per nm²": {"rev-vdW-DF2": -3.6, "r²SCAN+rVV10": -3.9, "optB88-vdW": -4.1, "BEEF-vdW": -2.5}}, "note": "An added molecule's energy is a small difference between two layers, which magnifies their errors several times."}, "structure_of_one_layer": {"molecules_per_nm²": 3.79, "cell_Å": [[-5.089, 5.184, 0.0], [-5.089, -5.184, 0.0], [0.0, 0.0, 42.0]], "atoms_Å": ["O -6.14 -1.50 1.00 held", "O -3.80 1.03 1.26 held", "Hf -7.37 -0.23 1.89 held", "Hf -4.98 2.40 2.10 held", "O -8.63 -1.51 2.67 held", "O -1.46 1.30 3.00 held", "O -6.24 -1.22 3.57", "O -4.22 1.60 4.00", "Hf -7.70 -2.38 4.47", "Hf -0.34 0.22 4.83", "O -8.93 -1.01 5.29", "O -1.91 1.30 5.74", "O -6.57 -1.34 6.16", "O -4.65 0.97 6.68", "Hf -8.10 -0.23 7.11", "Hf -5.87 -2.81 7.47", "O -4.24 3.56 7.93", "O -2.33 1.32 8.37", "O -6.99 -1.24 8.80", "O -5.09 -3.60 9.32", "Hf -3.43 2.73 9.73", "Hf -1.13 0.16 10.16", "O -4.59 4.18 10.61", "O -2.95 0.97 10.84", "O -6.14 3.69 1.00 held", "O -8.89 1.03 1.26 held", "Hf -2.28 -0.23 1.89 held", "Hf -4.98 -2.79 2.10 held", "O -3.54 -1.51 2.67 held", "O -6.55 1.30 3.00 held", "O -6.24 3.96 3.58", "O -4.22 -3.58 4.00", "Hf -2.61 -2.38 4.47", "Hf -5.43 0.22 4.83", "O -3.84 -1.01 5.29", "O -7.00 1.30 5.74", "O -1.48 -1.34 6.16", "O -4.65 -4.22 6.68", "Hf -3.02 -0.23 7.11", "Hf -5.87 2.37 7.47", "O -4.24 -1.62 7.94", "O -7.42 1.32 8.37", "O -1.90 -1.24 8.80", "O -5.09 1.58 9.32", "Hf -3.43 -2.45 9.74", "Hf -6.21 0.16 10.16", "O -4.59 -1.00 10.62", "O -8.04 0.97 10.84", "O -7.13 3.39 11.39", "P -6.36 2.57 12.49", "O -5.76 1.27 11.95", "O -5.23 3.53 13.04", "C -7.36 2.24 13.94", "C -7.23 3.05 15.08", "C -7.99 2.78 16.22", "C -8.91 1.71 16.24", "C -9.04 0.92 15.09", "C -8.26 1.17 13.96", "C -9.70 1.41 17.46", "C -10.98 0.85 17.38", "C -11.71 0.56 18.53", "C -11.17 0.83 19.79", "C -9.89 1.38 19.89", "C -9.17 1.68 18.73", "H -4.76 3.91 12.22", "H -6.53 3.88 15.08", "H -7.87 3.41 17.10", "H -9.71 0.07 15.08", "H -8.36 0.52 13.09", "H -11.43 0.67 16.40", "H -12.72 0.15 18.46", "H -11.74 0.60 20.70", "H -9.45 1.59 20.87", "H -8.16 2.09 18.82", "O -7.13 -1.79 11.37", "P -6.37 -2.61 12.49", "O -5.76 -3.91 11.96", "O -5.25 -1.65 13.06", "C -7.41 -2.94 13.91", "C -7.45 -2.04 14.98", "C -8.25 -2.30 16.09", "C -9.07 -3.45 16.15", "C -9.04 -4.32 15.04", "C -8.22 -4.08 13.95", "C -9.84 -3.78 17.37", "C -10.33 -5.08 17.58", "C -10.96 -5.44 18.78", "C -11.11 -4.49 19.80", "C -10.66 -3.19 19.59", "C -10.04 -2.83 18.39", "H -4.77 -1.27 12.24", "H -6.83 -1.14 14.97", "H -8.21 -1.61 16.93", "H -9.67 -5.21 15.02", "H -8.20 -4.79 13.12", "H -10.19 -5.86 16.82", "H -11.31 -6.46 18.92", "H -11.58 -4.77 20.74", "H -10.79 -2.43 20.37", "H -9.72 -1.80 18.25", "H -3.65 5.41 10.82", "H -3.65 0.23 10.83"]}, "run_times": ["rev-vdW-DF2 relaxation of a molecule in VASP, with the learned potential PET-MAD-S choosing the steps, 3 runs (27 atoms): 525 to 1,001 s each on 32 vCPUs (AMD EPYC).", "single points of a molecule in VASP, in rev-vdW-DF2, optB88-vdW, BEEF-vdW (27 atoms): 571 s on 32 vCPUs (AMD EPYC).", "single points of a molecule in VASP, in r²SCAN+rVV10 (27 atoms): 366 s on 32 vCPUs (AMD EPYC).", "search over packings with the learned potential PET-MAD-S and D3, 22 runs (74 to 126 atoms): 553 to 2,798 s each on 32 vCPUs (AMD EPYC, Intel Xeon).", "rev-vdW-DF2 relaxation in VASP, with the learned potential PET-MAD-S choosing the steps, 9 runs (72 to 126 atoms): 422 to 2,531 s each on 32 vCPUs (AMD EPYC, Intel Xeon).", "rev-vdW-DF2 relaxation in VASP, with the learned potential PET-MAD-S choosing the steps, 3 runs (48 atoms): 483 to 1,524 s each on 16 vCPUs (AMD EPYC).", "single points in VASP, in rev-vdW-DF2, optB88-vdW, BEEF-vdW, 3 runs (72 to 126 atoms): 774 to 1,061 s each on 32 vCPUs (AMD EPYC).", "single points in VASP, in r²SCAN+rVV10, 4 runs (48 to 126 atoms): 788 to 1,907 s each on 32 vCPUs (AMD EPYC).", "single points in VASP, in rev-vdW-DF2, with spin, 2 runs (102 to 126 atoms): 805 to 1,357 s each on 32 vCPUs (AMD EPYC).", "single points in VASP, in rev-vdW-DF2, optB88-vdW, BEEF-vdW (48 atoms): 1,299 s on 16 vCPUs (AMD EPYC)."]}